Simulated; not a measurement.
{"material": "amorphous Si₃₉Y₃₈La₂₃ oxynitride with 18% N", "family": "silicate, aluminate and oxynitride glasses", "design": {"Al": 0, "Mg": 0, "Sr": 0, "La": 23, "Y": 38, "Sc": 0, "Ta": 0, "Ti": 0, "nitrogen": 18}, "nominal_atomic_percent": {"Si": 15.26, "Y": 14.87, "La": 9.0, "O": 49.91, "N": 10.96}, "method": "One small cell of this glass, which a learned potential quenched from the melt. r²SCAN in the DFT code relaxed the atoms without spin, in a cell whose volume the potential had set, and HSE06 was run on the result. A gap lies between a cell's highest filled and lowest empty levels at Γ, so tail and defect states count. The formation energy is from the elements' crystals and O₂ and N₂ molecules, with no correction. The quench is many orders of magnitude faster than any real melt's, and the glass has no hydrogen or pores, so a deposited film may be denser or lighter. This composition may crystallise, unmix or lose nitrogen when it is really melted.", "check_against_measurements": "None of these values has been checked against measurements.", "atoms_in_the_cell": {"La": 7, "N": 9, "O": 39, "Si": 12, "Y": 12}, "shows_crystalline_order": false, "formation_energy_ev_per_atom": -3.05, "r2scan_gap_ev": 3.343, "hse06_gap_ev": 4.186, "relaxation": {"converged": true, "steps": 7, "energy_change_ev": -0.129, "largest_force_left_ev_per_angstrom": 0.056}, "structure_from_the_learned_potential": {"cubic_cell_side_angstrom": 10.363, "positions_angstrom": {"La": [[4.462, 4.489, 3.876], [8.357, 2.386, 8.483], [4.143, 10.193, 7.346], [6.517, 5.771, 0.062], [8.772, 0.62, 5.048], [1.925, 8.56, 10.182], [9.937, 6.024, 7.948]], "N": [[0.458, 2.012, 7.623], [3.315, 6.75, 3.707], [6.361, 0.538, 3.861], [4.052, 8.866, 1.896], [2.286, 3.674, 3.86], [3.13, 9.241, 5.115], [8.8, 8.788, 1.393], [4.42, 5.649, 8.896], [5.403, 0.717, 1.162]], "O": [[9.855, 2.649, 4.669], [0.632, 10.204, 5.88], [5.607, 6.63, 2.233], [7.093, 2.051, 6.144], [3.974, 7.133, 6.567], [6.679, 3.176, 3.781], [9.177, 10.285, 7.667], [0.742, 7.203, 1.621], [10.01, 7.865, 9.633], [3.641, 1.945, 8.328], [9.106, 6.233, 3.793], [10.014, 3.69, 9.886], [6.18, 3.084, 9.063], [8.568, 4.306, 7.296], [8.43, 8.811, 4.255], [1.958, 6.726, 8.307], [0.578, 8.01, 4.595], [2.471, 4.04, 10.033], [9.181, 0.983, 2.452], [0.323, 5.199, 5.686], [2.7, 1.702, 1.367], [3.093, 4.667, 6.783], [10.345, 4.166, 2.112], [6.064, 5.038, 5.861], [7.551, 6.857, 8.656], [6.251, 8.556, 0.335], [4.001, 9.594, 9.619], [7.851, 3.76, 1.01], [8.985, 5.97, 0.678], [4.691, 4.331, 0.961], [6.212, 9.19, 7.608], [1.489, 0.103, 3.478], [5.56, 7.966, 4.757], [8.228, 0.689, 0.069], [0.465, 0.306, 0.474], [4.622, 2.271, 5.298], [1.622, 9.998, 8.277], [8.73, 7.176, 6.205], [3.262, 6.464, 0.904]], "Si": [[4.978, 9.546, 0.567], [1.507, 9.42, 4.721], [9.357, 0.015, 1.107], [3.279, 6.049, 7.666], [9.706, 7.473, 0.869], [9.313, 7.548, 4.727], [4.059, 7.191, 2.206], [6.145, 1.926, 4.788], [9.361, 4.344, 0.865], [0.408, 0.335, 7.458], [3.602, 5.124, 10.337], [3.945, 7.761, 4.967]], "Y": [[1.375, 3.388, 5.934], [4.449, 2.321, 10.346], [1.039, 5.743, 3.481], [7.844, 9.033, 9.12], [1.442, 2.151, 9.62], [3.804, 0.479, 2.992], [0.924, 2.227, 2.772], [6.721, 8.687, 2.873], [5.066, 3.583, 7.276], [8.439, 4.395, 5.154], [7.173, 1.841, 1.933], [6.464, 7.103, 6.719]]}}, "structure_relaxed_by_dft": {"cubic_cell_side_angstrom": 10.363, "positions_angstrom": {"La": [[4.448, 4.487, 3.96], [8.387, 2.372, 8.48], [4.149, 10.232, 7.316], [6.531, 5.748, 0.065], [8.769, 0.609, 5.063], [1.942, 8.525, 10.138], [9.912, 6.052, 7.935]], "N": [[0.466, 2.002, 7.644], [3.304, 6.731, 3.712], [6.346, 0.534, 3.878], [4.042, 8.829, 1.859], [2.251, 3.711, 3.886], [3.123, 9.237, 5.094], [8.751, 8.792, 1.352], [4.409, 5.61, 8.873], [5.471, 0.64, 1.164]], "O": [[9.843, 2.643, 4.673], [0.66, 10.242, 5.883], [5.598, 6.627, 2.239], [7.129, 2.083, 6.136], [3.995, 7.132, 6.551], [6.613, 3.168, 3.799], [9.202, 10.25, 7.676], [0.743, 7.252, 1.61], [10.026, 7.9, 9.629], [3.675, 1.946, 8.361], [9.088, 6.243, 3.751], [9.979, 3.667, 9.914], [6.213, 3.117, 9.112], [8.61, 4.303, 7.297], [8.389, 8.805, 4.231], [1.957, 6.723, 8.268], [0.539, 8.037, 4.578], [2.454, 4.026, 10.022], [9.164, 0.961, 2.474], [0.298, 5.231, 5.651], [2.769, 1.707, 1.42], [3.096, 4.678, 6.736], [0.021, 4.196, 2.109], [6.092, 5.05, 5.898], [7.555, 6.862, 8.633], [6.216, 8.473, 0.292], [4.012, 9.618, 9.603], [7.862, 3.804, 1.103], [9.004, 5.988, 0.641], [4.698, 4.306, 0.932], [6.219, 9.238, 7.612], [1.493, 0.133, 3.491], [5.544, 7.987, 4.737], [8.245, 0.722, 0.073], [0.471, 0.32, 0.499], [4.628, 2.233, 5.388], [1.64, 10.001, 8.288], [8.7, 7.167, 6.162], [3.25, 6.425, 0.909]], "Si": [[4.983, 9.501, 0.543], [1.494, 9.431, 4.718], [9.353, 0.024, 1.108], [3.279, 6.043, 7.638], [9.707, 7.498, 0.858], [9.281, 7.545, 4.686], [4.041, 7.163, 2.205], [6.129, 1.912, 4.815], [9.366, 4.367, 0.886], [0.418, 0.33, 7.474], [3.597, 5.091, 10.327], [3.937, 7.76, 4.953]], "Y": [[1.32, 3.406, 5.927], [4.491, 2.268, 10.356], [1.044, 5.75, 3.475], [7.844, 9.029, 9.151], [1.469, 2.121, 9.608], [3.791, 0.421, 2.973], [0.949, 2.253, 2.766], [6.698, 8.706, 2.847], [5.083, 3.616, 7.34], [8.401, 4.386, 5.167], [7.189, 1.844, 1.963], [6.457, 7.149, 6.712]]}}, "run_times": ["a learned potential's quench at 7 K/ps in LAMMPS, 4 melts to a run, 4 runs (399 to 401 atoms): 3,548 to 3,659 s each on 4 vCPUs (AMD EPYC).", "a learned potential's quench of 6 small cells in LAMMPS (79 atoms): 195 s on 4 vCPUs (AMD EPYC).", "r²SCAN relaxation, 6 runs (77 to 82 atoms): 33 to 61 s each on 16 vCPUs (Intel Xeon).", "r²SCAN single point, 6 runs (77 to 82 atoms): 8 to 16 s each on 16 vCPUs (Intel Xeon).", "HSE06 single point, 6 runs (77 to 82 atoms): 29 to 32 s each on 16 vCPUs (Intel Xeon)."]}